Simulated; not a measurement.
{"formula": "ZrTeO5", "space_group": "C2/c", "property": "band gap", "method": {"name": "HSE06, without phonons or spin–orbit coupling, but for the values that name the coupling", "program": "dft", "known_error": "In our tests on 150 semiconductors to which it gave 1 to 4 eV, HSE06 missed the measured gap by 0.3 eV on average, and was up to about 1 eV too narrow in ionic ones."}, "notes": ["The change that spin–orbit coupling makes to the gap is from HSE06 made self-consistent with it.", "Coordinates of k are in the reciprocal axes of the conventional cell."], "structure": {"cell": {"a": 8.547, "b": 6.223, "c": 7.372, "beta": 115.44}, "sites": [["Zr", "4e", 0, 0.4632, 0.25], ["Te", "4a", 0, 0, 0], ["O", "4e", 0, 0.1014, 0.25], ["O", "8f", 0.012, 0.3028, 0.9667], ["O", "8f", 0.2407, 0.0226, 0.6251]], "relaxed_in": "r²SCAN", "starting_structure": "a guess, made by putting other elements into another crystal's structure, and relaxing or resizing it with learned potentials"}, "values": {"band_gap_eV": 3.67, "gap_type": "indirect", "valence_top_at": "Γ", "conduction_bottom_at": "zone-boundary point k = (1, 0, 0)", "least_direct_gap_eV": 4.12, "least_direct_gap_at": "zone-boundary point k = (1, 0, 0)", "band_gap_with_spin_orbit_eV": 3.68, "least_direct_gap_with_spin_orbit_eV": 4.13}, "ground_state": {"method": "r²SCAN", "program": "dft", "energy_above_hull_meV_per_atom": 0, "band_gap_eV": 2.56, "band_gap_with_spin_orbit_eV": 2.57, "magnetic_order": "none"}, "run_times": {"this_property": ["HSE06 single point with band energies, 2 runs (14 atoms): 17 s (30 k-points, bands at 1 k-point) and 25 s (63 k-points, bands at 5 k-points) on 16 vCPUs (AMD EPYC).", "HSE06+SOC single point with band energies (14 atoms, 30 k-points, bands at 1 k-point): 98 s on 16 vCPUs (AMD EPYC).", "Together these used 37 vCPU-minutes."]}}